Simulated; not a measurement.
{"reaction": "Ru(CO)4 + NH3 → RuH(NH2)(CO)4", "what": "Oxidative addition in the gas: the metal inserts into the N–H bond of NH3.", "about": "One reaction of two uncharged molecules in the gas. The first is a precursor for atomic layer or chemical vapour deposition, a fragment of one or the product of its earlier exchanges, and the other a co-reactant, etchant, by-product or radical that it may meet. Such reactions run where doses overlap, and are only analogues of those on a surface. The reaction was listed by rule, so the same pair may react faster in another way, and its molecules may never have been made. Each is taken as a monomer, though some, such as BH3 and many of Al's, dimerise. Formulas show which atoms are joined, and no multiple bonds.", "method": {"program": "PySCF 2.15.1, in Gaussian basis sets with density fitting. Elements beyond Kr have scalar-relativistic core potentials, and lighter ones no relativity.", "search": "The learned potential OrbMol-v2 searched each molecule's shapes, conformers and spins. It sought the path from random guesses with the bonds half made, and by drawing the free molecules together, and followed each saddle down on both sides. Isomers of one complex are taken to interconvert freely.", "structures": "The lowest few forms of each molecule and the lowest path's saddles were relaxed in ωB97X-D3(BJ), in def2-TZVP with def2-SVP on C and H. So were that path's intermediates, and the reactants' complex and the deepest one where the potential binds them by over 34 kJ/mol, in one whole spin. That functional also gave the harmonic vibrations (by finite differences), the dipoles, the Mayer bond orders and the Hirshfeld charges, whose free atoms are spherical, spin-restricted Hartree–Fock ones.", "energies": "Single points on those structures in def2-TZVPD, with no counterpoise correction. ωB97M-V is the main method, and each molecule has the spin that is lowest in it. Open shells are unrestricted, and so is a singlet saddle, pair's complex or molecule with a partly filled d shell, where ωB97X-D3(BJ) finds that lower. Those states were tested for stability only in that functional, from which the others start. The d⁰ molecules of Cr, Ru and Os were tested too, unless a doubt says otherwise, but are taken as open shells only where all four functionals prefer that by 8 kJ/mol or more, since exact exchange favours it. Other singlet molecules are restricted and untested. r²SCAN has no exact exchange, and usually puts barriers too low. Spin–orbit coupling is left out, but for the levels of free O, OH and halogen atoms, which are from separate first-order PBE0 runs in our DFT code.", "CCSD(T)": "On restricted Hartree–Fock orbitals with a frozen core, in def2-TZVPP, plus MP2's change on going to def2-QZVPP. It isn't extrapolated to a complete basis. Transition metals' outer s and p shells, and the d shells of Ga to Br and In to I, are correlated in these valence bases with no counterpoise correction, which overbinds their saddles and complexes (by up to 26 kJ/mol, or 39%, in a few tests in MP2).", "thermal_terms": "Ideal gases at 1 bar, of rigid rotors with unscaled harmonic vibrations, each in one conformer. The entropy of modes under about 100 cm⁻¹ is damped by Grimme's formula. All the methods share these terms.", "rates": "Transition-state theory from the free reactants over each saddle, with Eckart's tunnelling. That is in series with their meeting, as hard spheres 5 Å across, and with the products' parting, by detailed balance with such a meeting (or for a single product, with its falling apart at kT/h). They're forward rates, in the limit of high pressure, with any complex in a steady state. An error of 10 kJ/mol changes one eightfold at 300 °C. The shared entropies' error can be tenfold too, and isn't in the spread."}, "known_errors": ["Against measurements on small molecules, ωB97M-V missed three of our five marks. Its reaction enthalpies are off by 7 kJ/mol on average (8%) in 27 cases with no transition metal, which passed, and by 20 (24%) in 14 with one, which missed. Its 16 rates of abstraction are off threefold on average, which passed. Its 12 other rates are off twentyfold, and their changes between like cases by 106%, which missed. The worst are its only two of transition metals: Ti(NMe2)4 with NH3 is ten million times too slow, for no known reason, and Fe(CO)4 with H2, which changes spin, 20,000 times too fast. Its 20 activation energies are off by 7 kJ/mol (42%), which missed. In that order CCSD(T), which lacks that Ti case, is off by 6%, 16%, elevenfold, eightfold and 21%. Four more cases have no calculated rate. Nearly all the rates are of silanes and germanes, and none is of Mo, W, Ru, Rh or Ir, nor of an exchange between centres, a silylation, an addition to an oxo or a transfer of O.", "In 47 random cases with a rate, most of them small, a separate search from other random starts gave one over ten times higher in 1 (2%), by 300,000 times, and over ten times lower in 2.", "DFT refines only the potential's lowest saddle for a stage, unless that fails. "], "molecules": {"Ru(CO)4": {"spin": "singlet", "charges_e": ["Ru +0.13"], "dipole_D": 1.3, "symmetry_number": 2}, "NH3": {"spin": "singlet", "reacting_bonds": ["N–H 1.01 Å, order 1.00"], "charges_e": ["N -0.33"], "dipole_D": 1.7, "symmetry_number": 3}, "RuH(NH2)(CO)4": {"spin": "singlet", "reacting_bonds": ["Ru–N 2.11 Å, order 0.81", "Ru–H 1.62 Å, order 0.83"], "charges_e": ["Ru +0.27"], "dipole_D": 1.73, "symmetry_number": 1}}, "the_parted_bond_in_the_product": "N–H 2.58 Å, order 0.00", "reaction_enthalpy_at_298_K_kJ_mol": {"ωB97M-V": -25.1, "PW6B95-D3(BJ)": 3.1, "PBE0-D3(BJ)": -3.2, "r²SCAN-D4": -13.0, "CCSD(T)": -18.0, "range": "28.2 kJ/mol, 226% of their mean size", "signs": "differ"}, "of_which_zero_point_kJ_mol": 2.3, "reaction_entropy_at_298_K_J_mol_K": -145.5, "ωB97M-V_reaction_free_energy_at_1_bar_kJ_mol": {"100 °C": 29.2, "200 °C": 43.6, "300 °C": 57.7, "400 °C": 71.5}, "paths": [{"whole_spin": "singlet", "tries": 256, "path": "The lowest found. A lower one may exist.", "stages": [{"saddle_between": "the reactants' complex and the product, by descents in DFT", "imaginary_mode_cm-1": "1294i", "enthalpy_over_the_free_reactants_at_298_K_kJ_mol": {"ωB97M-V": 72.9, "PW6B95-D3(BJ)": 93.5, "PBE0-D3(BJ)": 82.5, "r²SCAN-D4": 70.0, "CCSD(T)": 75.1, "range": "23.5 kJ/mol, 30% of their mean size", "signs": "agree"}, "of_which_zero_point_kJ_mol": -3.5, "entropy_at_298_K_J_mol_K": -147.8, "parting": ["N–H 1.53 Å, order 0.32"], "forming": ["Ru–N 2.17 Å, order 0.53", "Ru–H 1.65 Å, order 0.60"], "charge_on_the_first_reactants_atoms_e": 0.16, "structure_Å": "Ru 0.00 0.00 0.00; C 1.25 0.63 1.35; O 1.99 0.95 2.15; C 0.97 0.96 -1.33; O 1.57 1.52 -2.13; C -0.78 -1.11 -1.39; O -1.22 -1.80 -2.19; C -1.54 1.27 0.34; O -2.42 1.95 0.56; N -0.66 -1.49 1.43; H -0.10 -1.65 2.26; H -0.96 -2.39 1.09; H 0.57 -1.46 0.51"}], "lowest_complexes_found": [{"what": "the reactants' complex", "enthalpy_over_the_free_reactants_at_298_K_kJ_mol": {"ωB97M-V": -93.2, "PW6B95-D3(BJ)": -79.5, "PBE0-D3(BJ)": -93.1, "r²SCAN-D4": -98.1, "range": "18.6 kJ/mol, 20% of their mean size", "signs": "agree"}, "entropy_at_298_K_J_mol_K": -151.3, "parting": ["N–H 1.01 Å, order 0.97"], "forming": ["Ru–N 2.21 Å, order 0.37", "Ru–H 2.75 Å, order 0.00"], "charge_on_the_first_reactants_atoms_e": -0.26}]}], "rates": {"°C": [100, 200, 300, 400], "log10_rate_constant_cm3_per_molecule_and_s": {"ωB97M-V": [-23.8, -21.7, -20.2, -19.1], "PW6B95-D3(BJ)": [-26.7, -24.0, -22.1, -20.7], "PBE0-D3(BJ)": [-25.1, -22.7, -21.1, -19.9], "r²SCAN-D4": [-23.4, -21.4, -19.9, -18.9], "CCSD(T)": [-24.1, -21.9, -20.4, -19.3], "range": [3.3, 2.6, 2.2, 1.8]}, "ωB97M-V_log10_chance_per_collision": [-14.5, -12.5, -11.0, -10.0], "ωB97M-V_limited_at_300_°C_by": "a saddle", "ωB97M-V_tunnelling_factor_at_the_highest_saddle": [3.5, 2.1, 1.6, 1.4]}, "doubts": ["A single product has to lose its energy in collisions, so at a reactor's low pressure the rate can be far lower, or the product may fall apart in another way."], "run_times": ["search over shapes, conformers and spins, with the learned potential OrbMol-v2, 3 runs (4 to 13 atoms): 12 to 70 s each on 4 vCPUs (AMD EPYC).", "ωB97X-D3(BJ) relaxations and vibrations, and single points in four functionals, in PySCF, 2 runs (9 to 13 atoms): 677 to 1,480 s each on 8 vCPUs (AMD EPYC).", "ωB97X-D3(BJ) relaxations and vibrations, and single points in four functionals, in PySCF (4 atoms): 16 s on 4 vCPUs (AMD EPYC).", "search for a reaction's path, with the learned potential OrbMol-v2, 3 runs (13 atoms): 228 to 530 s each on 16 vCPUs (AMD EPYC, Intel Xeon).", "ωB97X-D3(BJ) saddle search and vibrations, and single points in four functionals, in PySCF (13 atoms): 2,100 s on 8 vCPUs (AMD EPYC).", "ωB97X-D3(BJ) relaxation of a complex, its vibrations, and single points in four functionals, in PySCF (13 atoms): 1,477 s on 8 vCPUs (AMD EPYC).", "CCSD(T) in a triple-zeta basis, and MP2 in that and a quadruple-zeta one, in PySCF, 2 runs (13 atoms): 3,794 to 4,167 s each on 32 vCPUs (Intel Xeon).", "CCSD(T) in a triple-zeta basis, and MP2 in that and a quadruple-zeta one, in PySCF (9 atoms): 1,792 s on 16 vCPUs (AMD EPYC).", "CCSD(T) in a triple-zeta basis, and MP2 in that and a quadruple-zeta one, in PySCF (4 atoms): 8 s on 4 vCPUs (AMD EPYC)."]}